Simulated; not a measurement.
{"series": "On CuCl₂(001), one Cu atom takes one PEt₃ after another", "what_changes": "their number", "about": "These values are gathered from the members' own records, and the series may have further members that aren't given here. A pair of members is compared in the methods that have both. The methods disagree on it if two put it in opposite orders, each by more than any stated margin, and it's otherwise too close to tell if one is within that margin. Signs are counted likewise. A percentage is null where the mean size is within the margin. Agreement between methods doesn't show that they're right.", "quantities": [{"quantity": "the energy to take up the last ligand, in eV", "methods_and_checks": ["A model of a step in thermal atomic layer etching. Materials and reagents are varied systematically, so this pair needn't be a known or workable etch. Each value is the energy of its equation's right side less the left, so a large positive one is a very unfavourable step. What isn't in square brackets is a gas. Each gas is the one written molecule, though some would condense or form dimers, as those of Al and Ga do strongly. Plane-wave PAW DFT, with no zero-point terms. Learned potentials proposed the structures, r²SCAN+rVV10 converged them, and any other method is a single point on those. RPBE has no dispersion term, so can put a state that dispersion binds, as it does a large adsorbed molecule, far too high. This sort of step hasn't been checked against measurements on surfaces. With two or more ligands on the atom, one search alone can miss a far lower form. "], "members": [{"member": "1", "note": "[surface] + PEt₃ → [Cu with 1 PEt₃]. PEt₃ is triethylphosphine. By a learned potential, the surface with 1 PEt₃ on its Cu atom is metastable by about 0.7 eV. HSE06-D3(BJ), RPBE and rev-vdW-DF2 are less sure here.", "r²SCAN+rVV10": -1.03, "HSE06-D3(BJ)": -0.99, "rev-vdW-DF2": -1.51, "RPBE": -0.06}, {"member": "2", "note": "[Cu with 1 PEt₃] + PEt₃ → [Cu with 2 PEt₃]. In r²SCAN+rVV10 another spin of the surface lies within 0.3 eV, which the other methods didn't calculate and may prefer. With 2 PEt₃, the Cu atom has moved 2.9 Å from its site, and is already partly removed. PEt₃ is triethylphosphine. By a learned potential, the surface with 2 PEt₃ on its Cu atom is metastable by about 1.1 eV. HSE06-D3(BJ), RPBE and rev-vdW-DF2 are less sure here. Its own record lists a doubt.", "r²SCAN+rVV10": -1.2, "HSE06-D3(BJ)": -0.96, "rev-vdW-DF2": -1.46, "RPBE": -0.36}], "agreement": {"margin": 0.03, "all methods but RPBE": {"on_each_member's_sign": {"agree": 2, "disagree": 0}, "on_each_pair's_order": {"agree": 0, "disagree": 1}}, "all methods": {"on_each_member's_sign": {"agree": 2, "disagree": 0}, "on_each_pair's_order": {"agree": 0, "disagree": 1}}, "HSE06-D3(BJ) against r²SCAN+rVV10": {"on_each_member's_sign": {"agree": 2, "disagree": 0}, "on_each_pair's_order": {"agree": 0, "disagree": 0, "too_close_to_tell": 1}, "mean_difference": 0.14, "mean_absolute_difference_as_percent_of_the_mean_size": 12.6, "mean_absolute_difference_in_changes_between_members_as_percent_of_their_mean_size": 117.6}, "rev-vdW-DF2 against r²SCAN+rVV10": {"on_each_member's_sign": {"agree": 2, "disagree": 0}, "on_each_pair's_order": {"agree": 0, "disagree": 1}, "mean_difference": -0.37, "mean_absolute_difference_as_percent_of_the_mean_size": 33.2, "mean_absolute_difference_in_changes_between_members_as_percent_of_their_mean_size": 129.4}, "RPBE against r²SCAN+rVV10": {"on_each_member's_sign": {"agree": 2, "disagree": 0}, "on_each_pair's_order": {"agree": 1, "disagree": 0}, "mean_difference": 0.905, "mean_absolute_difference_as_percent_of_the_mean_size": 81.2, "mean_absolute_difference_in_changes_between_members_as_percent_of_their_mean_size": 76.5}}}, {"quantity": "the energy for the atom to leave with its ligands, in eV", "methods_and_checks": ["A model of a step in thermal atomic layer etching. Materials and reagents are varied systematically, so this pair needn't be a known or workable etch. Each value is the energy of its equation's right side less the left, so a large positive one is a very unfavourable step. What isn't in square brackets is a gas. Each gas is the one written molecule, though some would condense or form dimers, as those of Al and Ga do strongly. Plane-wave PAW DFT, with no zero-point terms. Learned potentials proposed the structures, r²SCAN+rVV10 converged them, and any other method is a single point on those. RPBE has no dispersion term, so can put a state that dispersion binds, as it does a large adsorbed molecule, far too high. This sort of step hasn't been checked against measurements on surfaces. With two or more ligands on the atom, one search alone can miss a far lower form. "], "members": [{"member": "1", "note": "[Cu with 1 PEt₃] → [vacancy] + CuCl₂(PEt₃). By a learned potential, the surface with 1 PEt₃ on its Cu atom is metastable by about 0.7 eV. HSE06-D3(BJ), RPBE and rev-vdW-DF2 are less sure here.", "r²SCAN+rVV10": 2.49, "HSE06-D3(BJ)": 2.65, "rev-vdW-DF2": 2.48, "RPBE": -0.09}, {"member": "2", "note": "[Cu with 2 PEt₃] → [vacancy] + CuCl₂(PEt₃)₂. In r²SCAN+rVV10 another spin of the surface lies within 0.3 eV, which the other methods didn't calculate and may prefer. With 2 PEt₃, the Cu atom has moved 2.9 Å from its site, and is already partly removed. By a learned potential, the surface with 2 PEt₃ on its Cu atom is metastable by about 1.1 eV. HSE06-D3(BJ), RPBE and rev-vdW-DF2 are less sure here. Its own record lists a doubt.", "r²SCAN+rVV10": 2.54, "HSE06-D3(BJ)": 2.46, "rev-vdW-DF2": 2.91, "RPBE": -0.13}], "agreement": {"margin": 0.03, "all methods but RPBE": {"on_each_member's_sign": {"agree": 2, "disagree": 0}, "on_each_pair's_order": {"agree": 0, "disagree": 1}}, "all methods": {"on_each_member's_sign": {"agree": 0, "disagree": 2}, "on_each_pair's_order": {"agree": 0, "disagree": 1}}, "HSE06-D3(BJ) against r²SCAN+rVV10": {"on_each_member's_sign": {"agree": 2, "disagree": 0}, "on_each_pair's_order": {"agree": 0, "disagree": 1}, "mean_difference": 0.04, "mean_absolute_difference_as_percent_of_the_mean_size": 4.8, "mean_absolute_difference_in_changes_between_members_as_percent_of_their_mean_size": 480.0}, "rev-vdW-DF2 against r²SCAN+rVV10": {"on_each_member's_sign": {"agree": 2, "disagree": 0}, "on_each_pair's_order": {"agree": 1, "disagree": 0}, "mean_difference": 0.18, "mean_absolute_difference_as_percent_of_the_mean_size": 7.6, "mean_absolute_difference_in_changes_between_members_as_percent_of_their_mean_size": 760.0}, "RPBE against r²SCAN+rVV10": {"on_each_member's_sign": {"agree": 0, "disagree": 2}, "on_each_pair's_order": {"agree": 0, "disagree": 1}, "mean_difference": -2.62, "mean_absolute_difference_as_percent_of_the_mean_size": 104.4, "mean_absolute_difference_in_changes_between_members_as_percent_of_their_mean_size": 180.0}}}, {"quantity": "the energy of the whole removal from this site, in eV", "methods_and_checks": ["A model of a step in thermal atomic layer etching. Materials and reagents are varied systematically, so this pair needn't be a known or workable etch. Each value is the energy of its equation's right side less the left, so a large positive one is a very unfavourable step. What isn't in square brackets is a gas. Each gas is the one written molecule, though some would condense or form dimers, as those of Al and Ga do strongly. Plane-wave PAW DFT, with no zero-point terms. Learned potentials proposed the structures, r²SCAN+rVV10 converged them, and any other method is a single point on those. RPBE has no dispersion term, so can put a state that dispersion binds, as it does a large adsorbed molecule, far too high. This sort of step hasn't been checked against measurements on surfaces. With two or more ligands on the atom, one search alone can miss a far lower form. "], "members": [{"member": "1", "note": "[surface] + PEt₃ → [vacancy] + CuCl₂(PEt₃). HSE06-D3(BJ), RPBE and rev-vdW-DF2 are less sure here.", "r²SCAN+rVV10": 1.47, "HSE06-D3(BJ)": 1.66, "rev-vdW-DF2": 0.97, "RPBE": -0.16}, {"member": "2", "note": "[surface] + 2 PEt₃ → [vacancy] + CuCl₂(PEt₃)₂. HSE06-D3(BJ), RPBE and rev-vdW-DF2 are less sure here. Its own record lists a doubt.", "r²SCAN+rVV10": 0.31, "HSE06-D3(BJ)": 0.51, "rev-vdW-DF2": -0.06, "RPBE": -0.55}], "agreement": {"margin": 0.03, "all methods but RPBE": {"on_each_member's_sign": {"agree": 1, "disagree": 1}, "on_each_pair's_order": {"agree": 1, "disagree": 0}}, "all methods": {"on_each_member's_sign": {"agree": 0, "disagree": 2}, "on_each_pair's_order": {"agree": 1, "disagree": 0}}, "HSE06-D3(BJ) against r²SCAN+rVV10": {"on_each_member's_sign": {"agree": 2, "disagree": 0}, "on_each_pair's_order": {"agree": 1, "disagree": 0}, "mean_difference": 0.195, "mean_absolute_difference_as_percent_of_the_mean_size": 21.9, "mean_absolute_difference_in_changes_between_members_as_percent_of_their_mean_size": 0.9}, "rev-vdW-DF2 against r²SCAN+rVV10": {"on_each_member's_sign": {"agree": 1, "disagree": 1}, "on_each_pair's_order": {"agree": 1, "disagree": 0}, "mean_difference": -0.435, "mean_absolute_difference_as_percent_of_the_mean_size": 48.9, "mean_absolute_difference_in_changes_between_members_as_percent_of_their_mean_size": 11.2}, "RPBE against r²SCAN+rVV10": {"on_each_member's_sign": {"agree": 0, "disagree": 2}, "on_each_pair's_order": {"agree": 1, "disagree": 0}, "mean_difference": -1.25, "mean_absolute_difference_as_percent_of_the_mean_size": 139.9, "mean_absolute_difference_in_changes_between_members_as_percent_of_their_mean_size": 66.4}}}, {"quantity": "the energy of the whole removal from the bulk crystal, in eV", "methods_and_checks": ["A model of a step in thermal atomic layer etching. Materials and reagents are varied systematically, so this pair needn't be a known or workable etch. Each value is the energy of its equation's right side less the left, so a large positive one is a very unfavourable step. What isn't in square brackets is a gas. Each gas is the one written molecule, though some would condense or form dimers, as those of Al and Ga do strongly. Plane-wave PAW DFT, with no zero-point terms. Learned potentials proposed the structures, r²SCAN+rVV10 converged them, and any other method is a single point on those. RPBE has no dispersion term, so can put a state that dispersion binds, as it does a large adsorbed molecule, far too high. This sort of step hasn't been checked against measurements on surfaces. With two or more ligands on the atom, one search alone can miss a far lower form. "], "members": [{"member": "1", "note": "[Cu's share of the crystal] + PEt₃ → CuCl₂(PEt₃).", "r²SCAN+rVV10": -0.09, "HSE06-D3(BJ)": 0.06, "rev-vdW-DF2": -0.26, "RPBE": -0.88}, {"member": "2", "note": "[Cu's share of the crystal] + 2 PEt₃ → CuCl₂(PEt₃)₂. Its own record lists a doubt.", "r²SCAN+rVV10": -1.24, "HSE06-D3(BJ)": -1.09, "rev-vdW-DF2": -1.29, "RPBE": -1.28}], "agreement": {"margin": 0.03, "all methods but RPBE": {"on_each_member's_sign": {"agree": 1, "disagree": 1}, "on_each_pair's_order": {"agree": 1, "disagree": 0}}, "all methods": {"on_each_member's_sign": {"agree": 1, "disagree": 1}, "on_each_pair's_order": {"agree": 1, "disagree": 0}}, "HSE06-D3(BJ) against r²SCAN+rVV10": {"on_each_member's_sign": {"agree": 1, "disagree": 1}, "on_each_pair's_order": {"agree": 1, "disagree": 0}, "mean_difference": 0.15, "mean_absolute_difference_as_percent_of_the_mean_size": 22.6, "mean_absolute_difference_in_changes_between_members_as_percent_of_their_mean_size": 0.0}, "rev-vdW-DF2 against r²SCAN+rVV10": {"on_each_member's_sign": {"agree": 2, "disagree": 0}, "on_each_pair's_order": {"agree": 1, "disagree": 0}, "mean_difference": -0.11, "mean_absolute_difference_as_percent_of_the_mean_size": 16.5, "mean_absolute_difference_in_changes_between_members_as_percent_of_their_mean_size": 10.4}, "RPBE against r²SCAN+rVV10": {"on_each_member's_sign": {"agree": 2, "disagree": 0}, "on_each_pair's_order": {"agree": 1, "disagree": 0}, "mean_difference": -0.415, "mean_absolute_difference_as_percent_of_the_mean_size": 62.4, "mean_absolute_difference_in_changes_between_members_as_percent_of_their_mean_size": 65.2}}}]}